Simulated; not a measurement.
{"property": "segregation of a dopant, solute or vacancy to a planar fault", "host": "GaN", "host_structure": "wurtzite", "fault": "I1 stacking fault on (0 0 0 1)", "guest": "Al on a site of Ga, neutral", "series": ["Guests on sites of Ga at the I1 stacking fault on (0 0 0 1) in wurtzite GaN"], "definition": "A segregation energy is that of the cell with the guest at a site, less that with it at the reference, 11.3 Å from the fault's middle. A negative one means that the fault binds the guest. The record is for this charge alone, which needn't be the stable one.", "method": "r²SCAN, with plane waves and PAW, in a fixed periodic cell of 216 sites, in which the faults lie 23 Å apart and the guest 11.0 Å from its images. The learned potential PET-MAD, which knows no charge, relaxed 24 starts, with the guest or its neighbours pushed off each site. r²SCAN relaxed every atom, from each ideal site, shaken and without symmetry. The plane waves faded out smoothly about a cutoff of 510 eV, with Gaussian smearing of 0.01 eV, and energies are taken to zero width. The k-mesh was 2×2×1, shifted off Γ. The DFT code's search for lower electronic states ran on each final structure, and included magnetic ones. HSE06 and PBEsol repeated the main sites as single points on r²SCAN's structures, at 480 and 480 eV. The structures were scaled by 1.000 for PBEsol, which brings the pure host to that functional's own volume. There is no spin–orbit coupling, and no vibration or temperature. Neighbours are listed out to 2.37 Å, or to 1.22 times the nearest one's distance if that is more.", "known_errors": "No segregation energy has been checked against a measurement. Wider or longer cells moved ten guests' energies by 0.003 eV (3%) on average, and at most by 0.019. A search with about three times the starts, and harder shakes, changed one of 32 cases drawn at random by over 0.01 eV: an interstitial H, by 0.08. None of those guests had a lone pair.", "segregation_energy_on_the_site_nearest_the_fault's_middle_eV": {"r2SCAN": 0.001, "HSE06": 0.001, "PBEsol": -0.001}, "agreement": "Every method is within 0.01 of zero.", "lowest_site_near_the_fault": {"height_ang": 4.21, "segregation_energy_eV": {"r2SCAN": 0.0, "HSE06": 0.0, "PBEsol": 0.0}}, "sites": [{"height_ang": -0.98, "segregation_energy_eV": {"r2SCAN": 0.001, "HSE06": 0.001, "PBEsol": -0.001}, "r2SCAN": {"without_the_guest": {"stacking": "cubic", "neighbours_ang": "3 N at 1.946, 1 N at 1.955", "bader_charge_e": 1.66}, "neighbours_ang": "3 N at 1.895, 1 N at 1.904", "move_off_the_site_ang": 0.01, "bader_charge_e": 2.5, "gap_on_a_mesh_that_misses_the_band_edges_eV": 3.1}}, {"height_ang": 1.62, "segregation_energy_eV": {"r2SCAN": 0.015, "HSE06": 0.016, "PBEsol": 0.015}, "r2SCAN": {"without_the_guest": {"stacking": "hexagonal", "neighbours_ang": "3 N at 1.947, 1 N at 1.953", "bader_charge_e": 1.66}, "neighbours_ang": "4 N at 1.897", "move_off_the_site_ang": 0.0, "bader_charge_e": 2.5, "gap_on_a_mesh_that_misses_the_band_edges_eV": 3.09}}, {"height_ang": -3.57, "segregation_energy_eV": {"r2SCAN": 0.001}, "r2SCAN": {"without_the_guest": {"stacking": "hexagonal", "neighbours_ang": "3 N at 1.946, 1 N at 1.953", "bader_charge_e": 1.67}, "neighbours_ang": "3 N at 1.896, 1 N at 1.903", "move_off_the_site_ang": 0.01, "bader_charge_e": 2.5, "gap_on_a_mesh_that_misses_the_band_edges_eV": 3.1}}, {"height_ang": 4.21, "segregation_energy_eV": {"r2SCAN": 0.0, "HSE06": 0.0, "PBEsol": 0.0}, "r2SCAN": {"without_the_guest": {"stacking": "hexagonal", "neighbours_ang": "3 N at 1.946, 1 N at 1.953", "bader_charge_e": 1.67}, "neighbours_ang": "3 N at 1.896, 1 N at 1.903", "move_off_the_site_ang": 0.0, "bader_charge_e": 2.5, "gap_on_a_mesh_that_misses_the_band_edges_eV": 3.09}}, {"height_ang": 9.39, "segregation_energy_eV": {"r2SCAN": 0.0}, "r2SCAN": {"without_the_guest": {"stacking": "hexagonal", "neighbours_ang": "3 N at 1.946, 1 N at 1.953", "bader_charge_e": 1.67}, "neighbours_ang": "3 N at 1.896, 1 N at 1.903", "move_off_the_site_ang": 0.0, "bader_charge_e": 2.5, "gap_on_a_mesh_that_misses_the_band_edges_eV": 3.08}}, {"height_ang": -11.35, "role": "the reference", "stands_at_eV": 0.0, "r2SCAN": {"without_the_guest": {"stacking": "hexagonal", "neighbours_ang": "3 N at 1.946, 1 N at 1.953", "bader_charge_e": 1.67}, "neighbours_ang": "3 N at 1.896, 1 N at 1.903", "move_off_the_site_ang": 0.0, "bader_charge_e": 2.5, "gap_on_a_mesh_that_misses_the_band_edges_eV": 3.08}}], "change_in_the_fault's_energy_for_each_percent_of_those_sites_mJ_per_m2": {"about": "It's an estimate for dilute guests spread at random, with no segregation. One part sums the energies on the 4 atomic planes of Ga nearest the fault, and is uncertain by about 0.4, from the reference alone. The other is from the fault's own stress, as each per cent changes the lattice by −0.029%, taken as alike along all axes.", "r2SCAN": 0.3, "its_parts": {"from_the_sites": 0.3, "from_the_lattice": -0.1}}, "relaxation_volume_at_the_reference_from_the_cell's_pressure_r2SCAN_ang3": -2.0, "clean_fault_r2SCAN": {"energy_mJ_per_m2": 25.0, "expansion_along_the_normal_ang": 0.005, "volume_for_each_site_ang3": 11.38}, "perfect_crystal_r2SCAN": {"space_group": "P6_3mc (186)", "unstrained_cell_to_which_the_indices_refer": {"a_ang": 3.184, "b_ang": 3.184, "c_ang": 5.184, "alpha": 90.0, "beta": 90.0, "gamma": 120.0}, "bulk_modulus_at_fixed_shape_and_sites_GPa": 197, "unstrained_gap_eV": 2.37}, "structures_r2SCAN": {"about": "The atoms are those nearest the guest, in Å from it, with z along the fault's normal.", "cell_ang": [[9.551, -5.514, 0.0], [0.0, 11.029, 0.0], [-1.592, 0.919, 23.334]], "at_a_height_of_-0.98_ang": ["Al 0.000 0.000 0.000", "N 1.552 -0.896 -0.616", "N -1.552 -0.896 -0.616", "N 0.000 1.792 -0.616", "N 0.000 0.000 1.904", "Ga 1.588 -0.917 -2.575", "Ga -1.588 -0.917 -2.575", "Ga 0.000 1.833 -2.575", "Ga 0.000 -1.830 2.592", "Ga 1.586 2.749 0.005", "Ga 1.585 0.915 2.592", "Ga 3.173 -0.001 0.005", "Ga -1.588 -2.748 0.005", "Ga 1.588 -2.748 0.005", "Ga -3.173 -0.001 0.005", "Ga -1.586 2.749 0.005", "Ga -1.585 0.915 2.592", "N 0.000 0.000 -3.228"], "at_the_reference": ["Al 0.000 0.000 0.000", "N -1.552 -0.896 -0.618", "N 1.552 -0.896 -0.618", "N 0.000 1.792 -0.618", "N 0.000 0.000 1.903", "Ga -1.588 -0.916 -2.577", "Ga 1.588 -0.917 -2.577", "Ga 0.000 1.833 -2.577", "Ga -1.585 -0.915 2.586", "Ga 1.585 -0.915 2.586", "Ga 0.000 1.830 2.586", "Ga 1.587 2.749 0.004", "Ga 3.174 0.000 0.004", "Ga -1.587 -2.748 0.004", "Ga 1.587 -2.748 0.004", "Ga -3.174 0.000 0.004", "Ga -1.587 2.749 0.004", "N 0.000 0.000 -3.230"]}, "run_times": ["r²SCAN relaxation of the perfect crystal, in the DFT code (4 atoms): 12 s on 8 vCPUs (AMD EPYC).", "r²SCAN relaxation of a fault, with single points of it and of the perfect crystal, in the DFT code (18 atoms): 34 s on 16 vCPUs (AMD EPYC).", "a search of a guest's sites and forms on the learned potential PET-MAD (216 atoms): 109 s on 16 vCPUs (AMD EPYC).", "r²SCAN runs of the wide cell without a guest, in the DFT code, 2 runs (216 atoms): 58 to 105 s each on 16 vCPUs (AMD EPYC, Intel Xeon).", "r²SCAN relaxation and single point of a guest at one site, in the DFT code, 6 runs (216 atoms): 619 to 1,026 s each on 16 vCPUs (Intel Xeon).", "HSE06 single points on r²SCAN's structures, in the DFT code (216 atoms): 4,867 s on 32 vCPUs (AMD EPYC 9755).", "PBEsol search for the perfect crystal's volume, in the DFT code (4 atoms): 4 s on 8 vCPUs (AMD EPYC).", "PBEsol single points on r²SCAN's structures, in the DFT code, 4 runs (216 atoms): 203 to 358 s each on 16 vCPUs (AMD EPYC 9755, Intel Xeon 6975P-C)."]}